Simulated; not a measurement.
{"series": "The 180° wall on (10-10), the zigzag inversion boundary IDB*, in AlN, with Zr in place of Al, with a charge of +1, at (0.333, 0.667, 0) of the non-polar parent's cell", "what_changes": "the cell's width", "about": "These values are gathered from the members' own records, and the series may have further members that aren't given here. A pair of members is compared in the methods that have both. The methods disagree on it if two put it in opposite orders, each by more than any stated margin, and it's otherwise too close to tell if one is within that margin. Signs are counted likewise. A percentage is null where the mean size is within the margin. Agreement between methods doesn't show that they're right.", "quantities": [{"quantity": "the defect's binding energy to the wall, in eV", "methods_and_checks": ["Plane-wave PAW DFT at 0 K in the DFT code. The structures are r²SCAN+rVV10's, and the other methods are single points on those, scaled to their own lattices. No measured binding energy was found. In cells of 1.5 to 2.25 times the area, those of 54 cases in wurtzites changed on average by 7% of their mean size (one more took another form), three in PbTiO₃ by 27% and nine in HfO₂ by 23%."], "members": [{"member": "one defect to 93 Å²", "r²SCAN+rVV10": 0.016, "r²SCAN": 0.017, "PBEsol": 0.032, "LDA": 0.036, "HSE06": 0.028}, {"member": "one defect to 185 Å²", "r²SCAN+rVV10": 0.037, "r²SCAN": 0.03, "PBEsol": 0.051, "LDA": 0.057, "HSE06": 0.048}], "agreement": {"margin": 0.02, "all methods": {"on_each_member's_sign": {"agree": 1, "disagree": 0, "too_close_to_tell": 1}, "on_each_pair's_order": {"agree": 0, "disagree": 0, "too_close_to_tell": 1}}, "r²SCAN against r²SCAN+rVV10": {"on_each_member's_sign": {"agree": 1, "disagree": 0, "too_close_to_tell": 1}, "on_each_pair's_order": {"agree": 0, "disagree": 0, "too_close_to_tell": 1}, "mean_difference": -0.003, "mean_absolute_difference_as_percent_of_the_mean_size": 15.1, "mean_absolute_difference_in_changes_between_members_as_percent_of_their_mean_size": 38.1}, "PBEsol against r²SCAN+rVV10": {"on_each_member's_sign": {"agree": 1, "disagree": 0, "too_close_to_tell": 1}, "on_each_pair's_order": {"agree": 0, "disagree": 0, "too_close_to_tell": 1}, "mean_difference": 0.015, "mean_absolute_difference_as_percent_of_the_mean_size": 56.6, "mean_absolute_difference_in_changes_between_members_as_percent_of_their_mean_size": 9.5}, "LDA against r²SCAN+rVV10": {"on_each_member's_sign": {"agree": 1, "disagree": 0, "too_close_to_tell": 1}, "on_each_pair's_order": {"agree": 1, "disagree": 0}, "mean_difference": 0.02, "mean_absolute_difference_as_percent_of_the_mean_size": 75.5, "mean_absolute_difference_in_changes_between_members_as_percent_of_their_mean_size": 0.0}, "HSE06 against r²SCAN+rVV10": {"on_each_member's_sign": {"agree": 1, "disagree": 0, "too_close_to_tell": 1}, "on_each_pair's_order": {"agree": 0, "disagree": 0, "too_close_to_tell": 1}, "mean_difference": 0.0115, "mean_absolute_difference_as_percent_of_the_mean_size": 43.4, "mean_absolute_difference_in_changes_between_members_as_percent_of_their_mean_size": 4.8}}}, {"quantity": "the barrier of the step through the defect, as the mean of its two directions, less the clean wall's, in eV", "methods_and_checks": ["Plane-wave PAW DFT at 0 K in the DFT code. The structures are r²SCAN+rVV10's, and the other methods are single points on those, scaled to their own lattices. These barriers are for a periodic cell, and none has been checked against a measurement. In AlN eight defects' effects on one changed by 100% of their mean size, on average, in a cell of twice the area. The wall was held flat, so that all the rows of atoms in one plane reverse together. A wall that moves row by row meets lower barriers."], "members": [{"member": "one defect to 93 Å²", "r²SCAN+rVV10": -0.265, "r²SCAN": -0.268, "PBEsol": -0.269, "LDA": -0.273, "HSE06": -0.285}, {"member": "one defect to 185 Å²", "r²SCAN+rVV10": -0.53, "r²SCAN": -0.533, "PBEsol": -0.511, "LDA": -0.523, "HSE06": -0.55}], "agreement": {"margin": 0.02, "all methods": {"on_each_member's_sign": {"agree": 2, "disagree": 0}, "on_each_pair's_order": {"agree": 1, "disagree": 0}}, "r²SCAN against r²SCAN+rVV10": {"on_each_member's_sign": {"agree": 2, "disagree": 0}, "on_each_pair's_order": {"agree": 1, "disagree": 0}, "mean_difference": -0.003, "mean_absolute_difference_as_percent_of_the_mean_size": 0.8, "mean_absolute_difference_in_changes_between_members_as_percent_of_their_mean_size": 0.0}, "PBEsol against r²SCAN+rVV10": {"on_each_member's_sign": {"agree": 2, "disagree": 0}, "on_each_pair's_order": {"agree": 1, "disagree": 0}, "mean_difference": 0.0075, "mean_absolute_difference_as_percent_of_the_mean_size": 2.9, "mean_absolute_difference_in_changes_between_members_as_percent_of_their_mean_size": 8.7}, "LDA against r²SCAN+rVV10": {"on_each_member's_sign": {"agree": 2, "disagree": 0}, "on_each_pair's_order": {"agree": 1, "disagree": 0}, "mean_difference": -0.0005, "mean_absolute_difference_as_percent_of_the_mean_size": 1.9, "mean_absolute_difference_in_changes_between_members_as_percent_of_their_mean_size": 5.7}, "HSE06 against r²SCAN+rVV10": {"on_each_member's_sign": {"agree": 2, "disagree": 0}, "on_each_pair's_order": {"agree": 1, "disagree": 0}, "mean_difference": -0.02, "mean_absolute_difference_as_percent_of_the_mean_size": 5.0, "mean_absolute_difference_in_changes_between_members_as_percent_of_their_mean_size": 0.0}}}, {"quantity": "the highest climb to pass the defect, in the harder direction, less the clean wall's barrier, in eV", "methods_and_checks": ["Plane-wave PAW DFT at 0 K in the DFT code. The structures are r²SCAN+rVV10's, and the other methods are single points on those, scaled to their own lattices. These barriers are for a periodic cell, and none has been checked against a measurement. In AlN eight defects' effects on one changed by 100% of their mean size, on average, in a cell of twice the area. The wall was held flat, so that all the rows of atoms in one plane reverse together. A wall that moves row by row meets lower barriers."], "members": [{"member": "one defect to 93 Å²", "r²SCAN+rVV10": 0.079, "r²SCAN": 0.077, "PBEsol": 0.087, "LDA": 0.093, "HSE06": 0.085}, {"member": "one defect to 185 Å²", "r²SCAN+rVV10": 0.038, "r²SCAN": 0.03, "PBEsol": 0.053, "LDA": 0.058, "HSE06": 0.048}], "agreement": {"margin": 0.02, "all methods": {"on_each_member's_sign": {"agree": 2, "disagree": 0}, "on_each_pair's_order": {"agree": 1, "disagree": 0}}, "r²SCAN against r²SCAN+rVV10": {"on_each_member's_sign": {"agree": 2, "disagree": 0}, "on_each_pair's_order": {"agree": 1, "disagree": 0}, "mean_difference": -0.005, "mean_absolute_difference_as_percent_of_the_mean_size": 8.5, "mean_absolute_difference_in_changes_between_members_as_percent_of_their_mean_size": 14.6}, "PBEsol against r²SCAN+rVV10": {"on_each_member's_sign": {"agree": 2, "disagree": 0}, "on_each_pair's_order": {"agree": 1, "disagree": 0}, "mean_difference": 0.0115, "mean_absolute_difference_as_percent_of_the_mean_size": 19.7, "mean_absolute_difference_in_changes_between_members_as_percent_of_their_mean_size": 17.1}, "LDA against r²SCAN+rVV10": {"on_each_member's_sign": {"agree": 2, "disagree": 0}, "on_each_pair's_order": {"agree": 1, "disagree": 0}, "mean_difference": 0.017, "mean_absolute_difference_as_percent_of_the_mean_size": 29.1, "mean_absolute_difference_in_changes_between_members_as_percent_of_their_mean_size": 14.6}, "HSE06 against r²SCAN+rVV10": {"on_each_member's_sign": {"agree": 2, "disagree": 0}, "on_each_pair's_order": {"agree": 1, "disagree": 0}, "mean_difference": 0.008, "mean_absolute_difference_as_percent_of_the_mean_size": 13.7, "mean_absolute_difference_in_changes_between_members_as_percent_of_their_mean_size": 9.8}}}]}